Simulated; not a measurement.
{"property": "segregation of a dopant, solute or vacancy to a planar fault", "host": "Cu", "host_structure": "fcc", "fault": "top of the slip by 1/2[1 -1 0] on (1 1 0)", "guest": "Co on a site of Cu", "series": ["Guests on sites of Cu at the top of the slip by 1/2[1 -1 0] on (1 1 0) in fcc Cu"], "definition": "A segregation energy is that of the cell with the guest at a site, less that with it at the reference, 10.8 Å from the fault's middle. A negative one means that the fault binds the guest. The crystal has slipped by 0.50 of the vector, where its energy is highest, so a negative one lowers the barrier to slip.", "method": "r²SCAN, with plane waves and PAW, in a fixed periodic cell of 136 sites, in which the faults lie 22 Å apart and the guest 8.8 Å from its images. The learned potential PET-MAD, which knows no charge, relaxed 15 starts, with the guest or its neighbours pushed off each site. r²SCAN relaxed every atom, from each ideal site, keeping each start's symmetry, with each atomic plane's centre held sideways. The plane waves faded out smoothly about a cutoff of 510 eV, with Gaussian smearing of 0.2 eV, and energies are taken to zero width. It was relaxed on 4×4×1 k-points, and its energy is on 7×7×2. The DFT code's search for lower electronic states ran on each final structure, on the coarser mesh, and included magnetic ones. PBEsol and RPBE repeated the main sites as single points on r²SCAN's structures, at 390 and 390 eV. The structures were scaled by 0.997 for PBEsol and 1.027 for RPBE, which brings the pure host to that functional's own volume. There is no spin–orbit coupling, and no vibration or temperature. Neighbours are listed out to 3.08 Å, or to 1.22 times the nearest one's distance if that is more.", "known_errors": "These segregation energies haven't been checked against measurements. Wider or longer cells, or denser k-meshes, moved the energies of ten substitutional solutes in nonmagnetic elemental metals by 0.005 eV (5%) on average, and at most by 0.02. Larger cells weren't tried in compounds. A search with three times the starts and no symmetry changed one of 13 cases drawn at random, none of them an interstitial, by over 0.01 eV. That was Ni in TiN, by 0.06, which can leave its site in several directions. A metal's expansion is an estimate, corrected by the finer mesh's stress and a guessed stiffness, and can differ by 0.05 Å from its relaxed structure's.", "segregation_energy_on_the_site_nearest_the_fault's_middle_eV": {"r2SCAN": 0.076, "PBEsol": 0.13, "RPBE": 0.093}, "agreement": "The methods agree on the sign. They span 0.054, or 54% of their mean size.", "lowest_site_near_the_fault": {"height_ang": -3.21, "segregation_energy_eV": {"r2SCAN": 0.005, "PBEsol": 0.006, "RPBE": 0.008}}, "sites": [{"height_ang": -0.75, "segregation_energy_eV": {"r2SCAN": 0.076, "PBEsol": 0.13, "RPBE": 0.093}, "r2SCAN": {"without_the_guest": {"neighbours_ang": "2 Cu at 2.328, 1 Cu at 2.465, 4 Cu at 2.476, 2 Cu at 2.528, 2 Cu at 2.932", "bader_charge_e": -0.02}, "neighbours_ang": "2 Cu at 2.343, 5 Cu at 2.480, 2 Cu at 2.538, 2 Cu at 2.937", "move_off_the_site_ang": 0.0, "bader_charge_e": 0.19, "moment_muB": 1.84, "segregation_on_the_coarser_mesh_eV": 0.079}}, {"height_ang": -1.9, "segregation_energy_eV": {"r2SCAN": 0.037, "PBEsol": 0.052, "RPBE": 0.042}, "r2SCAN": {"without_the_guest": {"neighbours_ang": "4 Cu at 2.476, 2 Cu at 2.528, 4 Cu at 2.551, 1 Cu at 2.557, 2 Cu at 2.932", "bader_charge_e": 0.01}, "neighbours_ang": "4 Cu at 2.484, 2 Cu at 2.529, 5 Cu at 2.551, 2 Cu at 2.939", "move_off_the_site_ang": 0.01, "bader_charge_e": 0.21, "moment_muB": 1.84, "segregation_on_the_coarser_mesh_eV": 0.035}}, {"height_ang": -3.21, "segregation_energy_eV": {"r2SCAN": 0.005, "PBEsol": 0.006, "RPBE": 0.008}, "r2SCAN": {"without_the_guest": {"neighbours_ang": "1 Cu at 2.465, 1 Cu at 2.514, 4 Cu at 2.520, 2 Cu at 2.528, 4 Cu at 2.551", "bader_charge_e": 0.0}, "neighbours_ang": "1 Cu at 2.469, 5 Cu at 2.522, 2 Cu at 2.530, 4 Cu at 2.551", "move_off_the_site_ang": 0.0, "bader_charge_e": 0.19, "moment_muB": 1.84, "segregation_on_the_coarser_mesh_eV": 0.003}}, {"height_ang": -9.52, "segregation_energy_eV": {"r2SCAN": 0.002}, "r2SCAN": {"without_the_guest": {"neighbours_ang": "12 Cu at 2.529", "bader_charge_e": 0.0}, "neighbours_ang": "12 Cu at 2.530", "move_off_the_site_ang": 0.0, "bader_charge_e": 0.19, "moment_muB": 1.84, "segregation_on_the_coarser_mesh_eV": -0.003}}, {"height_ang": 10.78, "role": "the reference", "stands_at_eV": 0.0, "r2SCAN": {"without_the_guest": {"neighbours_ang": "12 Cu at 2.529", "bader_charge_e": 0.0}, "neighbours_ang": "12 Cu at 2.530", "move_off_the_site_ang": 0.0, "bader_charge_e": 0.19, "moment_muB": 1.83}}], "relaxation_volume_at_the_reference_from_the_cell's_pressure_r2SCAN_ang3": 0.5, "clean_fault_r2SCAN": {"energy_mJ_per_m2": 772, "expansion_along_the_normal_ang": 0.07, "volume_for_each_site_ang3": 11.47}, "perfect_crystal_r2SCAN": {"space_group": "Fm-3m (225)", "unstrained_cell_to_which_the_indices_refer": {"a_ang": 3.576, "b_ang": 3.576, "c_ang": 3.576, "alpha": 90.0, "beta": 90.0, "gamma": 90.0}, "bulk_modulus_at_fixed_shape_and_sites_GPa": 162}, "structures_r2SCAN": {"about": "The atoms are those nearest the guest, in Å from it, with z along the fault's normal.", "cell_ang": [[5.057, -7.151, 0.0], [5.057, 7.151, 0.0], [0.0, -1.788, 21.56]], "at_a_height_of_-0.75_ang": ["Co 0.000 0.000 0.000", "Cu 0.000 1.795 1.505", "Cu 0.000 -1.795 1.505", "Cu 0.000 0.001 -2.477", "Cu -1.266 -1.787 -1.164", "Cu 1.266 -1.787 -1.164", "Cu 1.266 1.788 -1.163", "Cu -1.266 1.788 -1.163", "Cu 2.538 0.001 -0.011", "Cu -2.538 0.001 -0.011", "Cu 1.262 0.001 2.652", "Cu -1.262 0.001 2.652", "Cu -2.521 -1.783 1.486", "Cu 2.521 -1.783 1.486", "Cu 2.522 1.785 1.486", "Cu -2.522 1.785 1.486", "Cu 2.526 0.001 -2.472", "Cu -2.526 0.001 -2.472", "Cu 0.000 -3.567 -0.005", "Cu 0.000 3.569 -0.004", "Cu -1.265 -1.788 -3.720", "Cu 1.265 -1.788 -3.720", "Cu 1.265 1.789 -3.721", "Cu -1.265 1.789 -3.721", "Cu 0.000 3.575 -2.472", "Cu 0.000 -3.574 -2.473", "Cu 0.000 1.793 3.961", "Cu 0.000 -1.792 3.962", "Cu 3.796 1.792 -1.163", "Cu -3.796 1.792 -1.163"], "at_the_reference": ["Co 0.000 0.000 0.000", "Cu 1.265 -1.789 1.265", "Cu 1.265 -1.788 -1.265", "Cu 1.265 1.788 1.265", "Cu 1.265 1.789 -1.265", "Cu 2.530 0.000 0.000", "Cu -1.265 -1.789 1.265", "Cu -1.265 -1.788 -1.265", "Cu -2.530 0.000 0.000", "Cu -1.265 1.788 1.265", "Cu -1.265 1.789 -1.265", "Cu 0.000 0.000 -2.531", "Cu 0.000 0.000 2.531", "Cu 0.000 3.574 0.000", "Cu 0.000 -3.574 0.000", "Cu 2.528 0.000 -2.529", "Cu 2.528 0.000 2.529", "Cu -2.528 0.000 -2.529", "Cu -2.528 0.000 2.529", "Cu -2.528 -3.576 0.000", "Cu -2.528 3.576 0.000", "Cu 0.000 -3.577 2.530", "Cu 0.000 3.577 -2.530", "Cu 3.794 -1.788 1.265", "Cu 3.794 1.788 -1.265", "Cu -3.794 -1.788 1.265", "Cu 0.000 3.576 2.530", "Cu 0.000 -3.576 -2.530", "Cu -3.794 1.788 -1.265", "Cu 1.264 -1.788 3.796"]}, "run_times": ["r²SCAN relaxation of the perfect crystal, in the DFT code (1 atoms): 12 s on 8 vCPUs (AMD EPYC).", "r²SCAN single points of the perfect crystal, in the DFT code (17 atoms): 338 s on 8 vCPUs (AMD EPYC).", "r²SCAN relaxations and single points along a slip, in the DFT code (17 atoms): 1,095 s on 16 vCPUs (AMD EPYC).", "a search of a guest's sites and forms on the learned potential PET-MAD (136 atoms): 47 s on 16 vCPUs (Intel Xeon).", "r²SCAN runs of the wide cell without a guest, in the DFT code, 2 runs (136 atoms): 155 to 1,100 s each on 16 vCPUs (Intel Xeon).", "r²SCAN relaxation and single point of a guest at one site, in the DFT code, 3 runs (136 atoms): 2,844 to 3,171 s each on 32 vCPUs (AMD EPYC 9755).", "r²SCAN relaxation and single point of a guest at one site, in the DFT code (136 atoms): 117 s on one H100.", "r²SCAN relaxation and single point of a guest at one site, in the DFT code (136 atoms): 2,867 s on 16 vCPUs (Intel Xeon 6975P-C).", "PBEsol search for the perfect crystal's volume, in the DFT code (1 atoms): 4 s on 8 vCPUs (AMD EPYC).", "PBEsol single points on r²SCAN's structures, in the DFT code, 4 runs (136 atoms): 1,247 to 2,369 s each on 16 vCPUs (Intel Xeon, Intel Xeon 6975P-C).", "RPBE search for the perfect crystal's volume, in the DFT code (1 atoms): 6 s on 8 vCPUs (AMD EPYC).", "RPBE single points on r²SCAN's structures, in the DFT code (136 atoms): 670 s on 16 vCPUs (AMD EPYC).", "RPBE single points on r²SCAN's structures, in the DFT code, 3 runs (136 atoms): 40 to 46 s each on one H100."]}